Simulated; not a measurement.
{"formula": "Sc6CSe5", "space_group": "C2/m", "property": "plasma frequency and Fermi velocity", "method": {"name": "r²SCAN", "program": "The DFT code and BoltzTraP2 26.3.1", "known_error": "In our tests on 28 metals, its plasma frequencies missed the measured ones by 13% in the median and were mostly too high, most of all in the magnets Fe and FeSn, at 1.7 and 2.6 times the measured."}, "notes": ["BoltzTraP2 interpolated the bands from 1841 irreducible k-points. The sums over the Fermi surface are at 300 K, without spin–orbit coupling. The plasma frequency is Drude's, unscreened. All electrons are taken to have one mean free path λ, which isn't calculated. Correlations that make electrons heavier are left out."], "values": {"plasma_frequency_eV": 3.01, "rms_fermi_velocity_1e5_m_per_s": 3.45, "resistivity_times_mean_free_path_1e-16_ohm_m2": 19.5, "lowest_plasma_frequency_eV": 2.96, "highest_plasma_frequency_eV": 3.1, "resistivity_times_mean_free_path_along_best_axis_1e-16_ohm_m2": 18.5, "resistivity_times_mean_free_path_along_worst_axis_1e-16_ohm_m2": 20.4}, "structure": {"cell": {"a": 6.578, "b": 11.383, "c": 6.538, "beta": 109.46}, "sites": [["Sc", "4i", 0.213, 0, 0.7771], ["Sc", "8j", 0.2162, 0.1436, 0.2186], ["C", "2a", 0, 0, 0], ["Se", "2d", 0, 0.5, 0.5], ["Se", "4g", 0, 0.3339, 0], ["Se", "4h", 0, 0.1735, 0.5]], "relaxed_in": "r²SCAN", "starting_structure": "a guess, made by putting other elements into another crystal's structure, and relaxing or resizing it with learned potentials"}, "ground_state": {"method": "r²SCAN", "program": "dft", "energy_above_hull_meV_per_atom": 0, "magnetic_order": "none"}, "notes_on_the_results": {"notes": ["The plasma frequency is 3.10 eV at 11° from the normal to the bc plane and 2.96 across that direction, with a root mean square of 3.01. On their own k-mesh, these sums have 0.56 states per eV and atom at the Fermi level.", "The resistivity times λ is 18.5 × 10⁻¹⁶ Ω m² at 13° from [101], 19.5 along b and 20.4 at 14° from [10−1], with a harmonic mean of 19.5."]}, "run_times": {"this_property": ["r²SCAN single point with band energies, 7 runs (12 atoms, 6×6×6 k-mesh): from 15 s (bands at 94 k-points) to 54 s (bands at 1,841 k-points) on 16 vCPUs (AMD EPYC), summing to 3.2 min.", "BoltzTraP2, band interpolation and Boltzmann transport, 4 runs (12 atoms, 4 bands): from 3 s (94 irreducible k-points) to 13 s (1,841 irreducible k-points) on 4 vCPUs (AMD EPYC), summing to 24 s.", "Together these used 53 vCPU-minutes."]}}